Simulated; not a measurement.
{"film": "amorphous In–Ga oxide (In:Ga = 1:5)", "defect": "one added F", "series": "Added F atoms in amorphous In–Ga oxide (In:Ga = 1:5), from site to site", "method": "Plane-wave PAW DFT in our DFT code, at the one k-point (¼, ¼, ¼) and at the film's own fixed lattice. r²SCAN found the structures, with the middle of a smooth cutoff at 330 eV in the searches and then at 540 eV. HSE06, DD-PBE0 and HISS are single points at those structures, at 510 eV. DD-PBE0 has 1/ε∞ = 0.298 of exact exchange, by the film's calculated ε∞, and HISS is a double range-separated hybrid. An even number of electrons was relaxed without spin, and then tested for a lower magnetic state in r²SCAN, but not in the hybrids. \"HSE06, relaxed\" is no single point, but has each structure converged again in HSE06. At each charge DFT relaxed starting structures about the site. Where a first round of those gave a form of the wanted sort, with an even number of electrons, a learned potential proposed more. The lowest form of that sort was taken, which needn't be the lowest in the cell. Where hops were searched, it then settled, step by step, into any lower minimum that it reaches with its charge kept, either over less than 0.2 eV or, if that minimum is no hop away, by a way no higher than its lowest hop. The film wasn't annealed about it. Only the ion F⁻ was searched, between the film's atoms or in the place of an O that it pushes out. The first starts lay within about 3.5 Å of the chosen O, and were followed wherever they relaxed to. A hop moves the defect by over 1.5 Å, or changes which anions are bonded to each other. It keeps its charge all the way, and in r²SCAN has a barrier back of at least 0.15 eV. Ways on which the charge leaves for a band weren't aimed at, and don't count. A move of under 2.5 Å counts only if the ion both loses a metal and gains one. Changing places with an O was hardly searched. A hop may only cross the void that it's in, and leaving that can take several times as much, so the lowest doesn't show how mobile it is. A hop's barrier is r²SCAN's highest saddle over the start, with no zero-point energy or correction for images. Where it has several, those within 0.1 eV of that one were tested too, and some lower ones, as where its prefactor is large. Its rate adds the waiting time over any of them that lengthens the wait by a quarter or more in some method. An untested one may still be the slowest. A rate is along that one way, and counts no time in any minimum but the start. A hop's end may fall further. A single hop may be undone, so these aren't the activation energies of diffusion. Climbing-image nudged elastic bands (NEBs) ran towards the likeliest neighbouring minima. A saddle was sought at each hump, and any that converged was relaxed down both sides, until saddles, or NEBs with no hump, joined the two ends, or a few rounds had run. The lowest hops found are given, with each sort of end in turn. Rates are from harmonic transition-state theory with quantum modes and no thermal expansion, times Skodje and Truhlar's tunnelling factor for a parabolic barrier. A prefactor is one saddle's rate divided by exp(−barrier/kT), so it includes the zero-point energy, which the barrier leaves out. Every method's rate has r²SCAN's prefactor, in which any other mode within 15 cm⁻¹ of zero counts as 15. The modes are the whole cell's, at the lower cutoff. Structures and charges are r²SCAN's. A way that was still unjoined after a few rounds of NEBs was dropped, unless those put it under every joined hop, in which case more were run. In, Ga and Zn count as bonded to O, F or N within 2.65, 2.35 and 2.5 Å, and to Cl within 0.35 more. Two anions are bonded within 2.1 Å, or 2.3 with Cl. A metal's count of O leaves out an added O₂. Its bond to O is broken or made if it passes that length by 0.15 Å on both sides.", "film's_making": "The film is modelled by 8 cubic, periodic and stoichiometric cells of 180 atoms, with no surface and no hydrogen of their own. A learned potential cooled each from a melt, at 10 K/ps from 1,900 to 700 K, at no pressure. r²SCAN relaxed the cells to zero pressure, though a cube keeps a shear stress of about 1 GPa, and aged them: it put a vacancy (neutral, and +2) or a proton at each O, or a hydride beside each metal atom, relaxed, undid that and relaxed again, and kept any form that was over 0.04 eV lower with no O–O or metal–metal bond. A wider search can still find lower ones. A sputtered or ALD film isn't made so, and its structure may differ.", "known_errors": "At 14 sites of seven such defects in two compositions, r²SCAN's search was repeated with about twice the starts and paths. Two, of F and Cl in an O's place, found lower starts and hadn't ended. Of the others' 14 lowest barriers, eight stayed within 0.05 eV, and six fell, by 3 to 23%, so a lower hop is often missed. Converged again in cells four times as large, in r²SCAN at the lower cutoff, 13 barriers moved by 0.06 eV (root mean square; 4% of their mean), and one of them by about 20%. Another, which moves 26 atoms, didn't converge there. At the same structures, 94 r²SCAN barriers, none of them O₂'s, differed in VASP by 0.05 eV (root mean square; 4% of their mean), and the oxide ion's by 9%. Against the RPA at the same structures, 131 barriers of F, Cl, N₂ and the oxide ion differed by 8% in r²SCAN, 4% in HSE06, 5% in DD-PBE0 and 14% in HISS (root mean squares, over their mean of 1.3 eV). These defects' prefactors weren't tested, and nor was the harmonic approximation.", "lab_check": "We know of no measured barrier or rate that is surely this defect's, so these values are unchecked.", "cell": {"atoms": "In12 Ga60 O108", "side_Å": 12.97, "film's_density_g/cm³": 5.5}, "site": "cell 1, site 81, an O that was chosen at random, apart from its cell's others", "charges": [{"charge": "−1", "start": {"it_is": "a fluoride ion", "its_anions": [{"atom": "F", "its_metals_(and_how_many_O_each_has)": "Ga at 1.96 Å (5 O), In at 2.23 Å (6 O)", "Bader_charge_e": -0.81}]}, "search": "21 relaxations at neighbouring places, 22 NEBs and 22 saddles, some of which may be the same", "hops": [{"hop": "F moves to another place", "its_move_Å": 3.48, "its_metals": {"kept": "none", "lost": "InGa", "gained": "InGa"}, "saddles_on_the_way": 1, "film's_change": {"furthest_move": "F by 3.48 Å", "move_over_0.5_Å": "1 F and 1 O"}, "saddle": {"its_unstable_mode_moves_most": "F", "its_anions": [{"atom": "F", "its_metals_(and_how_many_O_each_has)": "In at 2.18 Å (5 O), In at 2.40 Å (5 O)", "Bader_charge_e": -0.82}], "atoms_within_3.5_Å_of_the_moving_F_xyz": "F 0.00 0.00 0.00; In 1.37 -1.15 1.25; In -0.35 2.03 1.24; O -1.77 -1.44 -0.79; O 0.91 0.66 2.21; O 0.10 2.41 -0.79; Ga -0.67 -1.30 -2.22; Ga -2.81 -0.01 -0.27; O 0.55 -2.80 0.23; O 2.83 -0.71 -0.15; O -2.39 1.21 1.22; Ga -0.93 1.93 -2.27; O -2.51 1.53 -1.42; O 1.08 -1.74 -2.54; O -0.75 0.30 -3.17; In -1.51 -2.86 0.68", "imaginary_wavenumber_cm⁻¹": 65}, "end": {"it_is": "a fluoride ion", "its_anions": [{"atom": "F", "its_metals_(and_how_many_O_each_has)": "Ga at 1.93 Å (4 O), In at 2.35 Å (5 O)", "Bader_charge_e": -0.81}]}, "end_over_the_start_eV": {"r²SCAN": 1.12, "HSE06": 1.07, "DD-PBE0": 1.08, "HISS": 1.09, "HSE06, relaxed": 1.06}, "barrier_eV": {"r²SCAN": 1.49, "HSE06": 1.43, "DD-PBE0": 1.44, "HISS": 1.45, "HSE06, relaxed": 1.43}, "barrier's_range_across_methods": {"eV": 0.06, "percent_of_their_mean": 4}, "zero-point_change_eV": -0.01, "rates": {"100 °C": {"prefactor_THz": 44.0, "log10_of_the_rate_per_second": {"r²SCAN": -6.5, "HSE06": -5.7, "DD-PBE0": -5.8, "HISS": -5.9, "HSE06, relaxed": -5.7}, "range_in_decades": 0.8}, "250 °C": {"prefactor_THz": 46.0, "log10_of_the_rate_per_second": {"r²SCAN": -0.7, "HSE06": -0.1, "DD-PBE0": -0.2, "HISS": -0.3, "HSE06, relaxed": -0.1}, "range_in_decades": 0.6}, "400 °C": {"prefactor_THz": 47.0, "log10_of_the_rate_per_second": {"r²SCAN": 2.5, "HSE06": 3.0, "DD-PBE0": 2.9, "HISS": 2.8, "HSE06, relaxed": 3.0}, "range_in_decades": 0.5}}}, {"hop": "F moves to another place", "its_move_Å": 4.44, "its_metals": {"kept": "none", "lost": "InGa", "gained": "InGa"}, "saddles_on_the_way": 2, "film's_change": {"furthest_move": "F by 4.44 Å", "move_over_0.5_Å": "1 F and 3 O", "bonds_broken": "1 In–O", "bonds_made": "2 Ga–O"}, "saddle": {"its_unstable_mode_moves_most": "F", "its_anions": [{"atom": "F", "its_metals_(and_how_many_O_each_has)": "Ga at 1.96 Å (4 O), In at 2.20 Å (5 O)", "Bader_charge_e": -0.8}], "atoms_within_3.5_Å_of_the_moving_F_xyz": "F 0.00 0.00 0.00; Ga -1.61 0.65 -0.91; In 1.59 -0.16 -1.51; O -0.56 -0.24 -2.35; Ga -0.57 0.40 2.41; O 2.14 -1.30 0.20; O -2.28 0.59 0.96; O -0.40 -1.41 2.14; O -0.86 2.32 -0.92; O 0.63 1.78 2.01; In 0.67 -2.64 0.69; Ga 0.36 3.14 0.78; Ga 2.96 -0.59 1.67; Ga -0.41 -2.08 -2.76", "imaginary_wavenumber_cm⁻¹": 85}, "end": {"it_is": "a fluoride ion", "its_anions": [{"atom": "F", "its_metals_(and_how_many_O_each_has)": "Ga at 1.89 Å (4 O), In at 2.22 Å (5 O)", "Bader_charge_e": -0.79}]}, "end_over_the_start_eV": {"r²SCAN": 0.56, "HSE06": 0.56, "DD-PBE0": 0.59, "HISS": 0.67, "HSE06, relaxed": 0.56}, "barrier_eV": {"r²SCAN": 1.72, "HSE06": 1.77, "DD-PBE0": 1.83, "HISS": 2.0, "HSE06, relaxed": 1.76}, "barrier's_range_across_methods": {"eV": 0.29, "percent_of_their_mean": 16}, "zero-point_change_eV": -0.04, "rates": {"100 °C": {"prefactor_THz": 190.0, "log10_of_the_rate_per_second": {"r²SCAN": -8.9, "HSE06": -9.7, "DD-PBE0": -10.5, "HISS": -12.8, "HSE06, relaxed": -9.6}, "range_in_decades": 3.9}, "250 °C": {"prefactor_THz": 170.0, "log10_of_the_rate_per_second": {"r²SCAN": -2.3, "HSE06": -2.9, "DD-PBE0": -3.4, "HISS": -5.1, "HSE06, relaxed": -2.8}, "range_in_decades": 2.8}, "400 °C": {"prefactor_THz": 160.0, "log10_of_the_rate_per_second": {"r²SCAN": 1.4, "HSE06": 0.9, "DD-PBE0": 0.5, "HISS": -0.8, "HSE06, relaxed": 1.0}, "range_in_decades": 2.1}}}], "barriers_of_the_other_hops_that_were_found,_in_r²SCAN_at_the_lower_cutoff_eV": [1.74, 1.85, 1.93, 2.02, 2.03, 2.2, 2.46]}], "note_on_the_runs": "A run of rough relaxations has up to four, with the time of all and the steps of the longest.", "run_times": ["rough r²SCAN relaxations of a search, in our DFT code, 6 runs (181 atoms): 132 to 967 s each on 4 vCPUs (AMD EPYC, AMD EPYC 9755, Intel Xeon).", "rough r²SCAN bands, with their saddles and descents, in our DFT code, 22 runs (181 atoms): 277 to 4,684 s each on 4 vCPUs (AMD EPYC, AMD EPYC 9755, Intel Xeon).", "r²SCAN saddle search and single point, in our DFT code, 2 runs (181 atoms): 332 to 657 s each on 8 vCPUs (AMD EPYC 9755, Intel Xeon).", "single points in HSE06, DD-PBE0, HISS, with the search for lower states, in our DFT code, 4 runs (181 atoms): 39 to 48 s each on one H100.", "HSE06 saddle search and single point, in our DFT code, 2 runs (181 atoms): 30 to 32 s each on one H100.", "r²SCAN relaxation and single point, in our DFT code, 2 runs (181 atoms): 282 to 567 s each on 8 vCPUs (Intel Xeon, Intel Xeon 6975P-C).", "HSE06 relaxation and single point, in our DFT code, 2 runs (181 atoms): 23 s each on one H100.", "the whole cell's rough r²SCAN force constants, by finite differences, in our DFT code, 3 runs (181 atoms): 228 to 274 s each on one H100."]}